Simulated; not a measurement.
{"series": "180° walls in monolayers of CuInP₂S₆'s type, with Cu, X and Se", "what_changes": "the element X", "about": "These values are gathered from the members' own records, and the series may have further members that aren't given here. A pair of members is compared in the methods that have both. The methods disagree on it if two put it in opposite orders, each by more than any stated margin, and it's otherwise too close to tell if one is within that margin. Signs are counted likewise. A percentage is null where the mean size is within the margin. Agreement between methods doesn't show that they're right.", "quantities": [{"quantity": "the lower wall's energy in the wider stripes, in meV/Å", "methods_and_checks": ["Plane-wave PAW DFT in VASP, for free-standing layers with static nuclei, each in its method's own structure. Each layer's type of structure is assumed, and it may never have been made in that form. These walls weren't checked against measurements."], "members": [{"member": "CuAlP₂Se₆", "note": "Its own record lists a doubt.", "r²SCAN+rVV10": -14.28, "PBEsol": -15.32}, {"member": "CuBiP₂Se₆", "note": "Its own record lists a doubt.", "r²SCAN+rVV10": 0.5}, {"member": "CuGaP₂Se₆", "note": "Its own record lists a doubt.", "r²SCAN+rVV10": -8.91}, {"member": "CuInP₂Se₆", "note": "Its own record lists a doubt.", "r²SCAN+rVV10": -4.75}, {"member": "CuSbP₂Se₆", "note": "Its own record lists a doubt.", "r²SCAN+rVV10": -1.43}, {"member": "CuScP₂Se₆", "r²SCAN+rVV10": -10.5, "PBEsol": -10.09}, {"member": "CuYP₂Se₆", "note": "Its own record lists a doubt.", "r²SCAN+rVV10": -7.32}], "agreement": {"margin": 0.1, "PBEsol against r²SCAN+rVV10": {"on_each_member's_sign": {"agree": 2, "disagree": 0}, "on_each_pair's_order": {"agree": 1, "disagree": 0}, "mean_difference": -0.315, "mean_absolute_difference_as_percent_of_the_mean_size": 5.9, "mean_absolute_difference_in_changes_between_members_as_percent_of_their_mean_size": 38.4}}}]}